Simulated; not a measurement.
{"formula": "YVN2", "space_group": "P6_3/mmc", "property": "magnetic ground state among collinear orders", "method": {"name": "r²SCAN", "program": "dft", "known_error": "On insulators without a U in our tests, it told rightly whether a magnet has a net moment or is an antiferromagnet in 124 of 135, missed measured ordered moments by 0.4 μB on average, and gave an order to 9 of 22 that really have none. Its competing phases and elements may have used any of our builds. Put on one zero, their energies agreed within 0.13 meV per atom in nine of ten, but about one magnetic run in fifty ended in another state."}, "notes": ["The moments are spins alone, and a site's is that within a sphere whose radius is about 0.4 of its atom's shortest bond."], "caution": "Some of these results are doubtful; see the notes after them.", "values": {"magnetic_order": "antiferromagnetic", "kind_of_order_is_decided_in_this_method": true, "net_moment_μB_per_formula_unit": 0.0, "site_moments_μB": {"V": [0.73, -0.73]}, "list_of_orders": [{"order": "the ground state's order (spins opposed in 2/3 of the V–V pairs at 3.10 Å, 1/3 at 5.36 Å and 1/3 at 5.64 Å)", "energy_meV_per_magnetic_atom": -14.1}, {"order": "spins opposed in 2/3 of the V–V pairs at 3.10 Å, 2/3 at 5.36 Å and 1/3 at 5.64 Å (0.5 μB on V)", "energy_meV_per_magnetic_atom": -4.6}, {"order": "spins opposed in 2/3 of the V–V pairs at 3.10 Å, 2/3 at 5.36 Å and half at 5.64 Å (0.5 μB on V)", "energy_meV_per_magnetic_atom": -4.2}, {"order": "spins opposed in 2/3 of the V–V pairs at 3.10 Å, 2/3 at 5.36 Å and 2/3 at 5.64 Å (0.5 μB on V)", "energy_meV_per_magnetic_atom": -3.8}, {"order": "no moments", "energy_meV_per_magnetic_atom": 0}]}, "structure": {"cell": {"a": 3.114, "c": 10.699}, "sites": [["Y", "2a", 0, 0, 0], ["V", "2c", "1/3", "2/3", 0.25], ["N", "4f", "1/3", "2/3", 0.6378]], "relaxed_in": "r²SCAN", "starting_structure": "a guess, made by putting other elements into a structure that a learned potential had relaxed, and scaling its cell"}, "ground_state": {"method": "r²SCAN", "program": "dft", "energy_above_hull_meV_per_atom": 282}, "notes_on_the_results": {"notes": ["By their coarse meshes of k-points, the list's energies can be several meV off.", "Spins are opposed in 2/3 of the V–V pairs at 3.11 Å. The spins form (110) layers 1.6 Å apart, two up and two down.", "This is the lowest state found from ten collinear starts. The list's distances and energies, per V, are from rougher runs with fewer k-points, on the structure relaxed from parallel spins. With the two compared states relaxed and with the full k-points, this state lies 18.2 meV per V below the state without moments.", "By our own fit to the orders' energies, the couplings compete. So a non-collinear order, which this search leaves out, may be lower.", "Calculated moments can open a gap as narrow as this crystal's in one that is really a metal, as r²SCAN's do in TaSe₂, though a real gap may also be wider."]}}